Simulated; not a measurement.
{"reaction": "SiCl(CH2CH3)2(CH3) + Zn(C2H5)2 → SiCl(CH2CH3)3 + Zn(C2H5)(CH3)", "what": "Exchange of ligands in the gas: CH3 on Si changes places with C2H5 on the Zn of Zn(C2H5)2.", "about": "One reaction of two uncharged molecules in the gas. The first is a precursor for atomic layer or chemical vapour deposition, a fragment of one or the product of its earlier exchanges, and the other a co-reactant, etchant, by-product or radical that it may meet. Such reactions run where doses overlap, and are only analogues of those on a surface. The reaction was listed by rule, so the same pair may react faster in another way, and its molecules may never have been made. Each is taken as a monomer, though some, such as BH3 and many of Al's, dimerise. Formulas show which atoms are joined, and no multiple bonds.", "method": {"program": "PySCF 2.15.1, in Gaussian basis sets with density fitting. Elements beyond Kr have scalar-relativistic core potentials, and lighter ones no relativity.", "search": "The learned potential OrbMol-v2 searched each molecule's shapes, conformers and spins. It sought the path from random guesses with the bonds half made, and by drawing the free molecules together, and followed each saddle down on both sides. Isomers of one complex are taken to interconvert freely.", "structures": "The lowest few forms of each molecule and the lowest path's saddles were relaxed in ωB97X-D3(BJ), in def2-TZVP with def2-SVP on C and H. So were that path's intermediates, and the reactants' complex and the deepest one where the potential binds them by over 34 kJ/mol, in one whole spin. That functional also gave the harmonic vibrations (by finite differences), the dipoles, the Mayer bond orders and the Hirshfeld charges, whose free atoms are spherical, spin-restricted Hartree–Fock ones.", "energies": "Single points on those structures in def2-TZVPD, with no counterpoise correction. ωB97M-V is the main method, and each molecule has the spin that is lowest in it. Open shells are unrestricted, and so is a singlet saddle, pair's complex or molecule with a partly filled d shell, where ωB97X-D3(BJ) finds that lower. Those states were tested for stability only in that functional, from which the others start. The d⁰ molecules of Cr, Ru and Os were tested too, unless a doubt says otherwise, but are taken as open shells only where all four functionals prefer that by 8 kJ/mol or more, since exact exchange favours it. Other singlet molecules are restricted and untested. r²SCAN has no exact exchange, and usually puts barriers too low. Spin–orbit coupling is left out, but for the levels of free O, OH and halogen atoms, which are from separate first-order PBE0 runs in our DFT code.", "CCSD(T)": "On restricted Hartree–Fock orbitals with a frozen core, in def2-TZVPP, plus MP2's change on going to def2-QZVPP. It isn't extrapolated to a complete basis. Transition metals' outer s and p shells, and the d shells of Ga to Br and In to I, are correlated in these valence bases with no counterpoise correction, which overbinds their saddles and complexes (by up to 26 kJ/mol, or 39%, in a few tests in MP2).", "thermal_terms": "Ideal gases at 1 bar, of rigid rotors with unscaled harmonic vibrations, each in one conformer. The entropy of modes under about 100 cm⁻¹ is damped by Grimme's formula. All the methods share these terms.", "rates": "Transition-state theory from the free reactants over each saddle, with Eckart's tunnelling. That is in series with their meeting, as hard spheres 5 Å across, and with the products' parting, by detailed balance with such a meeting (or for a single product, with its falling apart at kT/h). They're forward rates, in the limit of high pressure, with any complex in a steady state. An error of 10 kJ/mol changes one eightfold at 300 °C. The shared entropies' error can be tenfold too, and isn't in the spread."}, "known_errors": ["Against measurements on small molecules, ωB97M-V missed three of our five marks. Its reaction enthalpies are off by 7 kJ/mol on average (8%) in 27 cases with no transition metal, which passed, and by 20 (24%) in 14 with one, which missed. Its 16 rates of abstraction are off threefold on average, which passed. Its 12 other rates are off twentyfold, and their changes between like cases by 106%, which missed. The worst are its only two of transition metals: Ti(NMe2)4 with NH3 is ten million times too slow, for no known reason, and Fe(CO)4 with H2, which changes spin, 20,000 times too fast. Its 20 activation energies are off by 7 kJ/mol (42%), which missed. In that order CCSD(T), which lacks that Ti case, is off by 6%, 16%, elevenfold, eightfold and 21%. Four more cases have no calculated rate. Nearly all the rates are of silanes and germanes, and none is of Mo, W, Ru, Rh or Ir, nor of an exchange between centres, a silylation, an addition to an oxo or a transfer of O.", "In 47 random cases with a rate, most of them small, a separate search from other random starts gave one over ten times higher in 1 (2%), by 300,000 times, and over ten times lower in 2.", "DFT refines only the potential's lowest saddle for a stage, unless that fails. "], "molecules": {"SiCl(CH2CH3)2(CH3)": {"spin": "singlet", "reacting_bonds": ["Si–C 1.86 Å, order 1.17"], "charges_e": ["Si +0.38"], "dipole_D": 2.25, "symmetry_number": 1}, "Zn(C2H5)2": {"spin": "singlet", "reacting_bonds": ["Zn–C 1.96 Å, order 0.97"], "charges_e": ["Zn +0.48"], "dipole_D": 0.13, "symmetry_number": 2}, "SiCl(CH2CH3)3": {"spin": "singlet", "reacting_bonds": ["Si–C 1.87 Å, order 1.10"], "charges_e": ["Si +0.37"], "dipole_D": 2.26, "symmetry_number": 1}, "Zn(C2H5)(CH3)": {"spin": "singlet", "reacting_bonds": ["Zn–C 1.94 Å, order 1.01"], "charges_e": ["Zn +0.48"], "dipole_D": 0.09, "symmetry_number": 1}}, "reaction_enthalpy_at_298_K_kJ_mol": {"ωB97M-V": -11.9, "PW6B95-D3(BJ)": -10.6, "PBE0-D3(BJ)": -10.5, "r²SCAN-D4": -9.5, "CCSD(T)": -9.5, "range": "2.4 kJ/mol, 23% of their mean size", "signs": "agree"}, "of_which_zero_point_kJ_mol": -0.4, "reaction_entropy_at_298_K_J_mol_K": -7.9, "ωB97M-V_reaction_free_energy_at_1_bar_kJ_mol": {"100 °C": -8.8, "200 °C": -7.9, "300 °C": -6.9, "400 °C": -6.0}, "paths": [{"whole_spin": "singlet", "tries": 224, "path": "The lowest found. A lower one may exist.", "stages": [{"saddle_between": "the reactants' complex and the products' complex, by descents in DFT", "imaginary_mode_cm-1": "110i", "enthalpy_over_the_free_reactants_at_298_K_kJ_mol": {"ωB97M-V": 170.4, "PW6B95-D3(BJ)": 161.7, "PBE0-D3(BJ)": 166.2, "r²SCAN-D4": 167.0, "range": "8.7 kJ/mol, 5% of their mean size", "signs": "agree"}, "of_which_zero_point_kJ_mol": 7.2, "entropy_at_298_K_J_mol_K": -225.6, "parting": ["Si–C 2.24 Å, order 0.50", "Zn–C 2.49 Å, order 0.14"], "forming": ["Si–C 1.99 Å, order 0.89", "Zn–C 2.03 Å, order 0.70"], "other_bonds_between_the_two": ["Si–Zn 2.61 Å, order 0.18"], "charge_on_the_first_reactants_atoms_e": -0.21, "structure_Å": "C 0.00 0.00 0.00; H -1.07 0.14 0.22; H 0.07 -0.44 -1.01; H 0.47 0.99 -0.04; C 0.69 -0.88 1.04; H 0.21 -1.87 1.08; H 1.74 -1.05 0.73; Si 0.82 -0.20 2.80; C -0.47 1.61 3.10; H 0.04 2.58 3.15; H -0.52 1.35 2.03; H -1.54 1.71 3.36; Cl 2.23 1.48 2.12; C 2.22 -0.87 3.89; H 3.10 -0.93 3.24; H 1.97 -1.90 4.20; C 2.57 -0.04 5.13; H 2.75 1.01 4.86; H 3.49 -0.41 5.62; H 1.79 -0.09 5.91; Zn -0.32 0.76 4.94; C -0.69 0.72 6.86; H -1.65 1.24 7.04; H 0.08 1.32 7.36; C -0.73 -0.69 7.45; H -1.54 -1.30 7.01; H 0.21 -1.24 7.29; H -0.91 -0.68 8.54; C -0.60 -1.33 3.62; H -0.62 -1.41 4.73; H -0.19 -2.32 3.35; C -2.03 -1.22 3.09; H -2.55 -0.32 3.47; H -2.65 -2.08 3.37; H -2.05 -1.14 1.99"}]}], "rates": {"°C": [100, 200, 300, 400], "log10_rate_constant_cm3_per_molecule_and_s": {"ωB97M-V": [-42.1, -36.8, -33.4, -31.0], "PW6B95-D3(BJ)": [-40.9, -35.9, -32.6, -30.3], "PBE0-D3(BJ)": [-41.5, -36.4, -33.0, -30.6], "r²SCAN-D4": [-41.6, -36.5, -33.1, -30.7], "range": [1.2, 0.9, 0.8, 0.7]}, "ωB97M-V_log10_chance_per_collision": [-32.5, -27.3, -23.9, -21.5], "ωB97M-V_limited_at_300_°C_by": "a saddle", "ωB97M-V_tunnelling_factor_at_the_highest_saddle": [1.0, 1.0, 1.0, 1.0]}, "doubts": ["Some of these results are doubtful; see the notes after them."], "notes_on_the_results": {"doubts": ["DFT didn't confirm the potential's lowest saddle for a stage of the singlet path, so the one given is from its next, which was up to 39 kJ/mol higher."]}, "run_times": ["search over shapes, conformers and spins, with the learned potential OrbMol-v2, 4 runs (12 to 23 atoms): 16 to 58 s each on 4 vCPUs (AMD EPYC, Intel Xeon).", "ωB97X-D3(BJ) relaxations and vibrations, and single points in four functionals, in PySCF, 3 runs (15 to 23 atoms): 303 to 1,451 s each on 8 vCPUs (AMD EPYC, Intel Xeon).", "ωB97X-D3(BJ) relaxations and vibrations, and single points in four functionals, in PySCF (12 atoms): 303 s on 4 vCPUs (Intel Xeon).", "search for a reaction's path, with the learned potential OrbMol-v2, 2 runs (35 atoms): 1,775 to 2,597 s each on 16 vCPUs (AMD EPYC).", "ωB97X-D3(BJ) saddle search and vibrations, and single points in four functionals, in PySCF (35 atoms): 17,654 s on 16 vCPUs (AMD EPYC).", "ωB97X-D3(BJ) descents from a saddle, in PySCF (35 atoms): 5,826 s on 16 vCPUs (AMD EPYC).", "CCSD(T) in a triple-zeta basis, and MP2 in that and a quadruple-zeta one, in PySCF, 2 runs (20 to 23 atoms): 5,575 to 5,629 s each on 32 vCPUs (AMD EPYC, Intel Xeon).", "CCSD(T) in a triple-zeta basis, and MP2 in that and a quadruple-zeta one, in PySCF (15 atoms): 1,568 s on 16 vCPUs (AMD EPYC).", "CCSD(T) in a triple-zeta basis, and MP2 in that and a quadruple-zeta one, in PySCF (12 atoms): 575 s on 8 vCPUs (AMD EPYC)."]}